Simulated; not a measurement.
{"property": "segregation of a dopant, solute or vacancy to a planar fault", "host": "Ge", "host_structure": "diamond-cubic", "fault": "coherent twin boundary on (1 1 1)", "guest": "Hf on a site of Ge, neutral", "series": ["Guests on sites of Ge at the coherent twin boundary on (1 1 1) in diamond-cubic Ge"], "definition": "A segregation energy is that of the cell with the guest at a site, less that with it at the reference, 7.8 Å from the fault's middle. A negative one means that the fault binds the guest. The record is for this charge alone, which needn't be the stable one.", "method": "r²SCAN in VASP 6.6.1, with plane waves and PAW, in a fixed periodic cell of 240 sites, in which the faults lie 16 Å apart and the guest 13.9 Å from its images. The learned potential PET-MAD, which knows no charge, relaxed 20 starts, with the guest or its neighbours pushed off each site. r²SCAN relaxed every atom, from each ideal site, shaken and without symmetry. It took the PAW files Ge and Hf_sv_GW, and our own optimiser moved the atoms. Any Bader charges are critic2's, on VASP's grid, and any moments are within the PAW spheres. The plane waves had a cutoff of 390 eV, with Gaussian smearing of 0.01 eV, and energies are taken to zero width. The k-mesh was 2×2×1, shifted off Γ. Each final structure was run with and without spin, unless it had closed shells and a gap of over 0.4 eV, and the lower state kept. HSE06 and PBEsol repeated the main sites as single points on r²SCAN's structures, at 390 and 390 eV. The structures were scaled by 1.004 for PBEsol, which brings the pure host to that functional's own volume. HSE06 began from r²SCAN's spin, at the one k-point (¼, ¼, ¼) and with a coarser grid for the orbitals, and its energies add r²SCAN's change from those to its own mesh and grid. There is no spin–orbit coupling, and no vibration or temperature. Neighbours are listed out to 3.00 Å, or to 1.22 times the nearest one's distance if that is more. The clean fault's and the perfect crystal's values are from smaller cells, with their own meshes and cutoffs.", "known_errors": "No segregation energy has been checked against a measurement. Wider or longer cells moved ten guests' energies by 0.003 eV (3%) on average, and at most by 0.019. A search with about three times the starts, and harder shakes, changed one of 32 cases drawn at random by over 0.01 eV: an interstitial H, by 0.08. None of those guests had a lone pair. Any checks and tests that are quoted were made in another program, our DFT code, on like cells. On 33 cases in semiconductors, the two programs' segregation energies differed on average by 0.005 eV (2%) in r²SCAN and 0.004 (2%) in HSE06, and at most by 0.04 of 1.5 eV.", "segregation_energy_on_the_site_nearest_the_fault's_middle_eV": {"r2SCAN": -0.136, "HSE06": -0.119, "PBEsol": -0.153}, "agreement": "The methods agree on the sign. They span 0.034, or 25% of their mean size.", "sites": [{"height_ang": -1.24, "segregation_energy_eV": {"r2SCAN": -0.136, "HSE06": -0.119, "PBEsol": -0.153}, "r2SCAN": {"without_the_guest": {"stacking": "hexagonal", "neighbours_ang": "3 Ge at 2.460, 1 Ge at 2.479"}, "neighbours_ang": "1 Ge at 2.592, 3 Ge at 2.607", "move_off_the_site_ang": 0.03, "bader_charge_e": 1.5, "gap_on_a_mesh_that_misses_the_band_edges_eV": 0.9}}, {"height_ang": -2.06, "segregation_energy_eV": {"r2SCAN": -0.081, "HSE06": -0.071, "PBEsol": -0.084}, "r2SCAN": {"without_the_guest": {"stacking": "cubic", "neighbours_ang": "4 Ge at 2.459"}, "neighbours_ang": "3 Ge at 2.605, 1 Ge at 2.619", "move_off_the_site_ang": 0.06, "bader_charge_e": 1.5, "gap_on_a_mesh_that_misses_the_band_edges_eV": 0.8}}, {"height_ang": -4.52, "segregation_energy_eV": {"r2SCAN": -0.011}, "r2SCAN": {"without_the_guest": {"stacking": "cubic", "neighbours_ang": "4 Ge at 2.458"}, "neighbours_ang": "4 Ge at 2.602", "move_off_the_site_ang": 0.0, "bader_charge_e": 1.5, "gap_on_a_mesh_that_misses_the_band_edges_eV": 0.88}}, {"height_ang": -5.33, "segregation_energy_eV": {"r2SCAN": 0.005}, "r2SCAN": {"without_the_guest": {"stacking": "cubic", "neighbours_ang": "4 Ge at 2.459"}, "neighbours_ang": "4 Ge at 2.603", "move_off_the_site_ang": 0.0, "bader_charge_e": 1.5, "gap_on_a_mesh_that_misses_the_band_edges_eV": 0.85}}, {"height_ang": -7.79, "role": "the reference", "stands_at_eV": 0.0, "r2SCAN": {"without_the_guest": {"stacking": "cubic", "neighbours_ang": "4 Ge at 2.459"}, "neighbours_ang": "4 Ge at 2.604", "move_off_the_site_ang": 0.0, "bader_charge_e": 1.5, "gap_on_a_mesh_that_misses_the_band_edges_eV": 0.87}}], "change_in_the_fault's_energy_for_each_percent_of_those_sites_mJ_per_m2": {"about": "It's an estimate for dilute guests spread at random, with no segregation. One part sums the energies on the 6 atomic planes of Ge nearest the fault, and is uncertain by about 0.3, from the reference alone. The other is from the clean fault's energies in our DFT code under biaxial strains of ±2%, as each per cent changes the lattice by +0.206%, taken as alike along all axes.", "r2SCAN": -4.2, "its_parts": {"from_the_sites": -5.3, "from_the_lattice": 1.1}}, "relaxation_volume_at_the_reference_from_the_cell's_pressure_r2SCAN_ang3": 14.2, "clean_fault_r2SCAN": {"energy_mJ_per_m2": 33.8, "expansion_along_the_normal_ang": 0.009, "volume_for_each_site_ang3": 22.92}, "perfect_crystal_r2SCAN": {"space_group": "Fd-3m (227)", "unstrained_cell_to_which_the_indices_refer": {"a_ang": 5.68, "b_ang": 5.68, "c_ang": 5.68, "alpha": 90.0, "beta": 90.0, "gamma": 90.0}, "bulk_modulus_at_fixed_shape_and_sites_GPa": 73, "unstrained_gap_on_its_own_denser_mesh_eV": 0.37}, "structures_r2SCAN": {"about": "The atoms are those nearest the guest, in Å from it, with z along the fault's normal.", "cell_ang": [[12.049, -6.957, 0.0], [0.0, 13.913, 0.0], [0.0, 0.0, 32.812]], "at_a_height_of_-1.24_ang": ["Hf 0.000 0.000 0.000", "Ge -0.001 -0.001 2.592", "Ge 2.116 1.222 -0.909", "Ge -0.002 -2.443 -0.908", "Ge -2.117 1.220 -0.909", "Ge 2.034 3.510 -0.035", "Ge 4.056 0.006 -0.035", "Ge -2.037 3.510 -0.035", "Ge -2.024 -3.518 -0.035", "Ge 2.021 -3.519 -0.035", "Ge -4.058 0.006 -0.035", "Ge 2.029 1.171 3.316", "Ge -2.033 1.172 3.316", "Ge -0.001 -2.347 3.316", "Ge 2.036 1.176 -3.354", "Ge -0.002 -2.353 -3.353", "Ge -2.039 1.176 -3.353"], "at_the_reference": ["Hf 0.000 0.000 0.000", "Ge -2.123 1.226 -0.873", "Ge 0.001 -2.452 -0.873", "Ge 2.125 1.226 -0.872", "Ge 0.001 0.000 2.606", "Ge -2.024 -3.518 -0.004", "Ge -4.059 0.005 -0.004", "Ge 2.036 3.513 -0.003", "Ge 4.061 0.005 -0.003", "Ge 2.026 -3.520 -0.004", "Ge -2.035 3.514 -0.004", "Ge -2.026 -1.171 3.322", "Ge 0.002 2.343 3.322", "Ge 2.030 -1.171 3.322", "Ge -2.036 1.175 -3.320", "Ge 2.038 1.176 -3.320", "Ge 0.001 -2.353 -3.320"]}, "run_times": ["r²SCAN relaxation of the perfect crystal, in VASP (2 atoms): 169 s on 16 vCPUs (AMD EPYC).", "r²SCAN relaxation of a fault, with single points of it and of the perfect crystal, in VASP (20 atoms): 282 s on 32 vCPUs (AMD EPYC).", "a search of a guest's sites and forms on the learned potential PET-MAD (240 atoms): 119 s on 16 vCPUs (AMD EPYC).", "r²SCAN runs of the wide cell without a guest, in VASP, 2 runs (240 atoms): 903 to 3,998 s each on 32 vCPUs (AMD EPYC).", "r²SCAN relaxation and single point of a guest at one site, in VASP, 5 runs (240 atoms): 2,969 to 18,105 s each on 32 vCPUs (AMD EPYC).", "HSE06 single points on r²SCAN's structures, in VASP, 3 runs (240 atoms): 5,401 to 7,300 s each on 32 vCPUs (AMD EPYC).", "PBEsol search for the perfect crystal's volume, in VASP (2 atoms): 15 s on 16 vCPUs (AMD EPYC).", "PBEsol single points on r²SCAN's structures, in VASP, 3 runs (240 atoms): 483 to 611 s each on 32 vCPUs (AMD EPYC)."]}